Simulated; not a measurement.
{"property": "how strain changes a point defect's energies", "host": "zinc-blende BN", "formula": "BN", "defect": "Si on a site of B paired with a vacancy of N", "symbol": "Si_B–v_N", "method": "Plane-wave PAW DFT, in a supercell of 256 sites with one k-point away from Γ, Gaussian smearing of 0.01 eV and no symmetry, at 0 K and without vibrations, dispersion or spin–orbit coupling. Each charge starts from its own lowest site, structure and spin, which a search of many sites, rebonded shapes and random moves had found in r²SCAN and HSE06, without strain and with an older build. Other low shapes or spins were tried again here, and any that came lower was taken. HSE06 relaxed the atoms to 0.005 eV/Å without strain, and to 0.01 at each strain of the series. DD-r²SCAN and r²SCAN each moved the atoms again, without strain. Each method has its own lattice and elastic constants, and its cutoff's middle is 510 eV in HSE06, 570 eV in DD-r²SCAN and 570 eV in r²SCAN. DD-r²SCAN is a dielectric-dependent global hybrid on r²SCAN, whose 22.4% of exact exchange is the inverse of r²SCAN's optical permittivity. G₀W₀ gives only the slope of the host's gap, on r²SCAN's orbitals and lattice and among 6×6×6 k-points. Each relaxed cell was searched for lower electronic states, with an open shell's net spin held. A strained one starts from the unstrained structure and magnetic order, so another form may come lower under strain. Dipoles come from the stress less the perfect supercell's, averaged over the defect's own symmetry. Charged formation energies have Kumagai and Oba's correction, with r²SCAN's static permittivity and its slope in the strain. Their dipoles take the band edge's own slope, in place of the program's estimated offset.", "known_error": "Against measurements, and as a share of their mean size, HSE06 missed the volumes of 12 dopants in Si, Ge, GaAs and diamond by 20% on average, the pressure shifts of 16 levels in Si, Ge, GaAs and InP by 19%, and the traceless dipoles of 6 defects in Si and diamond by 26%, with every clear sign right. Most of those levels' shifts are largely the band's own. No other host was checked, and so no oxide or nitride.", "definitions": "Strain and stress are positive in tension. The conventional cell's a lies along x and its b in the plane of x and y, and tensors are listed as xx, yy, zz, yz, xz and xy. The elastic dipole is minus the formation energy's slope in the strain, with the atoms' chemical potentials fixed. The relaxation volume is that energy's slope in the pressure, where 1 Å³ is 6.24 meV/GPa. It's the crystal's change of volume at a fixed number of sites. An atom's listed neighbours are only its nearest, and may leave out bonds that are over about a tenth longer. So these volumes and the series leave out the new site that a vacancy's atom may take elsewhere, which its formation volume and enthalpy would include. A charged defect's values depend on where its electrons go, and have the Fermi level tied to the valence band's top unless they name the conduction band. Where a strain splits either edge, dipoles and slopes take its mean, while the series takes the highest valence state and the lowest conduction one. Under biaxial strain the crystal is a film on the named plane with a free face, and under uniaxial stress a bar along the named direction with free sides, both by linear elasticity. Slopes are for the printed orientation under each equivalent plane or direction. The series takes at each sign the one that lowers the energy most, as if the defect could turn. Each charge is oriented and turned by itself, so the difference of two charges' printed slopes needn't be a level's.", "notes": ["By the search it can also take the charge -2 and -1, at which it wasn't strained."], "host_crystal": {"space_group": "F-43m", "a_b_c_Å": {"HSE06": [3.596, 3.596, 3.596], "DD-r²SCAN": [3.592, 3.592, 3.592], "r²SCAN": [3.61, 3.61, 3.61]}, "volume_per_atom_Å3": {"HSE06": 5.81, "DD-r²SCAN": 5.79, "r²SCAN": 5.88}, "bulk_modulus_GPa": {"HSE06": 404, "DD-r²SCAN": 411, "r²SCAN": 390}, "elastic_constants_in_HSE06_GPa": {"C11": 841, "C12": 186, "C44": 482}, "band_gap_eV": {"HSE06": 5.8, "DD-r²SCAN": 6.7, "r²SCAN": 5.0}, "gap_under_pressure_meV_per_GPa": {"HSE06": 3.3, "DD-r²SCAN": 3.8, "r²SCAN": 3.3, "G₀W₀": 5.0}, "dipole_to_add_per_unit_charge_for_the_conduction_band_in_HSE06_eV": [1.3, 1.3, 1.3, 0.0, 0.0, 0.0]}, "states": [{"charge": 2, "net_spin_μB": 0, "structure_in_HSE06": {"point_group_within_0.04_Å": "3m", "in_words": "One Si has 3 N at 1.73 Å, and lies 0.26 Å from a site of B, which in the perfect crystal has 4 neighbours at a mean 1.56 Å. A site of N, which in the perfect crystal has 4 neighbours at a mean 1.56 Å, is empty, with 1 Si at 1.30 Å and 3 B at 1.76 Å from its middle.", "nearest_atoms_Å": ["Si 0.38 0.38 0.38", "N 1.46 -0.45 1.46", "N -0.45 1.46 1.46", "N 1.46 1.46 -0.45", "B 0.65 -1.39 -1.39", "B -1.39 0.65 -1.39", "B -1.39 -1.39 0.65"]}, "Bader_charges_and_volumes_in_HSE06": "Si +2.14 e and 7.1 Å³; the perfect host's B +2.24 e and 1.5 Å³; the perfect host's N -2.24 e and 10.1 Å³", "elastic_dipole_eV": {"HSE06": [12.6, 12.6, 12.6, -4.8, -4.8, -4.8], "DD-r²SCAN": [12.8, 12.8, 12.8, -4.9, -4.9, -4.9], "r²SCAN": [12.5, 12.5, 12.5, -5.0, -5.0, -5.0]}, "relaxation_volume_Å3": {"HSE06": 5.0, "DD-r²SCAN": 5.0, "r²SCAN": 5.1}, "relaxation_volume_with_the_Fermi_level_at_the_conduction_band_Å3": {"HSE06": 6.1, "DD-r²SCAN": 6.2, "r²SCAN": 6.2}, "slopes_of_the_formation_energy": {"meV_per_%_of_biaxial_strain": {"(0 0 1), (0 1 0), (1 0 0)": {"HSE06": -197, "DD-r²SCAN": -201, "r²SCAN": -198}}, "meV_per_%_of_strain_under_uniaxial_stress": {"[1 1 0], [0 1 1], [1 0 1]": {"HSE06": -52, "DD-r²SCAN": -53, "r²SCAN": -50}, "[1 -1 0], [1 0 -1], [0 1 -1]": {"HSE06": -147, "DD-r²SCAN": -151, "r²SCAN": -149}}}}, {"charge": 1, "net_spin_μB": 1, "structure_in_HSE06": {"point_group_within_0.04_Å": "m", "in_words": "One Si has 3 N at 1.76 to 1.80 Å, and lies 0.41 Å from a site of B, which in the perfect crystal has 4 neighbours at a mean 1.56 Å. A site of N, which in the perfect crystal has 4 neighbours at a mean 1.56 Å, is empty, with 1 Si at 1.15 Å and 3 B at 1.66 to 1.78 Å from its middle. The largest moments, in μB, are 0.21 on B, 0.21 on B and 0.19 on Si.", "nearest_atoms_Å": ["Si -0.31 0.34 -0.34", "B 1.21 0.67 1.30", "B 1.21 -1.30 -0.67", "N 0.40 1.48 -1.48", "B -0.71 -1.37 1.37", "N -1.50 -0.41 -1.47", "N -1.50 1.47 0.41"]}, "Bader_charges_and_volumes_in_HSE06": "Si +2.16 e and 6.4 Å³", "elastic_dipole_eV": {"HSE06": [5.0, 11.5, 11.5, 7.9, -7.6, 7.6], "DD-r²SCAN": [5.1, 11.8, 11.8, 8.0, -7.9, 7.9], "r²SCAN": [5.1, 11.4, 11.4, 8.1, -7.7, 7.7]}, "relaxation_volume_Å3": {"HSE06": 3.7, "DD-r²SCAN": 3.7, "r²SCAN": 3.8}, "relaxation_volume_with_the_Fermi_level_at_the_conduction_band_Å3": {"HSE06": 4.2, "DD-r²SCAN": 4.3, "r²SCAN": 4.3}, "slopes_of_the_formation_energy": {"meV_per_%_of_biaxial_strain": {"(0 0 1), (0 1 0)": {"HSE06": -115, "DD-r²SCAN": -118, "r²SCAN": -116}, "(1 0 0)": {"HSE06": -207, "DD-r²SCAN": -214, "r²SCAN": -206}}, "meV_per_%_of_strain_under_uniaxial_stress": {"[1 1 0], [1 0 -1]": {"HSE06": -133, "DD-r²SCAN": -138, "r²SCAN": -135}, "[1 -1 0], [1 0 1]": {"HSE06": 18, "DD-r²SCAN": 19, "r²SCAN": 18}, "[0 1 1]": {"HSE06": -183, "DD-r²SCAN": -187, "r²SCAN": -184}, "[0 1 -1]": {"HSE06": -26, "DD-r²SCAN": -29, "r²SCAN": -23}}}}, {"charge": 0, "net_spin_μB": 2, "structure_in_HSE06": {"point_group_within_0.04_Å": "3m", "in_words": "One Si has 3 N at 1.84 Å and 3 B at 2.17 Å, and lies 0.55 Å from a site of B, which in the perfect crystal has 4 neighbours at a mean 1.56 Å. A site of N, which in the perfect crystal has 4 neighbours at a mean 1.56 Å, is empty, with 1 Si at 1.01 Å and 3 B at 1.65 Å from its middle. The largest moments, in μB, are 0.41 on Si, 0.26 on B, 0.26 on B and 0.26 on B.", "nearest_atoms_Å": ["Si -0.29 0.29 -0.29", "B -0.72 -1.21 1.21", "B 1.21 0.72 1.21", "B 1.21 -1.21 -0.72", "N -1.51 -0.37 -1.51", "N 0.37 1.51 -1.51", "N -1.51 1.51 0.37"]}, "Bader_charges_and_volumes_in_HSE06": "Si +2.36 e and 5.2 Å³", "elastic_dipole_eV": {"HSE06": [7.9, 7.9, 7.9, 10.5, -10.5, 10.5], "DD-r²SCAN": [8.1, 8.1, 8.1, 10.8, -10.8, 10.8], "r²SCAN": [7.9, 7.9, 7.9, 10.5, -10.5, 10.5]}, "relaxation_volume_Å3": {"HSE06": 3.1, "DD-r²SCAN": 3.2, "r²SCAN": 3.2}, "slopes_of_the_formation_energy": {"meV_per_%_of_biaxial_strain": {"(0 0 1), (0 1 0), (1 0 0)": {"HSE06": -123, "DD-r²SCAN": -127, "r²SCAN": -124}}, "meV_per_%_of_strain_under_uniaxial_stress": {"[1 1 0], [1 0 -1], [0 1 1]": {"HSE06": -166, "DD-r²SCAN": -171, "r²SCAN": -167}, "[1 -1 0], [0 1 -1], [1 0 1]": {"HSE06": 42, "DD-r²SCAN": 42, "r²SCAN": 42}}}}], "levels": [{"transition": "(+2/+1)", "above_the_valence_band_eV": {"HSE06": 2.57, "DD-r²SCAN": 2.94, "r²SCAN": 1.96}, "growth_of_its_distance_from_the_valence_band_meV_per_GPa": {"HSE06": -8, "DD-r²SCAN": -8, "r²SCAN": -8}, "growth_of_its_distance_from_the_conduction_band_meV_per_GPa": {"HSE06": 11, "DD-r²SCAN": 12, "r²SCAN": 12}}, {"transition": "(+1/0)", "above_the_valence_band_eV": {"HSE06": 2.85, "DD-r²SCAN": 3.2, "r²SCAN": 2.24}, "growth_of_its_distance_from_the_valence_band_meV_per_GPa": {"HSE06": -4, "DD-r²SCAN": -3, "r²SCAN": -4}, "growth_of_its_distance_from_the_conduction_band_meV_per_GPa": {"HSE06": 7, "DD-r²SCAN": 7, "r²SCAN": 7}}], "agreement_of_the_methods": "Each of the defect's volumes and slopes has 3 methods. Of the 20 that aren't close to zero, they agree on every sign, and their range is a median 3% of the largest size. They agree on the order of the charges' volumes.", "series_in_HSE06": {"hydrostatic_pressure": {"volume_change_%": [-1.5, 0.0, 1.5], "pressure_GPa": [6.24, 0.0, -5.89], "band_gap_eV": [5.824, 5.805, 5.784], "charge_+2": {"change_in_formation_energy_meV": [190, 0, -193], "the_same_at_the_conduction_band_meV": [228, 0, -234], "mean_distance_from_Si_to_its_3_nearest_N_Å": [1.727, 1.733, 1.739], "mean_distance_from_an_empty_site_of_N_to_its_neighbours_Å": [1.63, 1.646, 1.662]}, "charge_+1": {"change_in_formation_energy_meV": [139, 0, -142], "the_same_at_the_conduction_band_meV": [158, 0, -163], "mean_distance_from_Si_to_its_3_nearest_N_Å": [1.778, 1.786, 1.793], "mean_distance_from_an_empty_site_of_N_to_its_neighbours_Å": [1.55, 1.563, 1.577]}, "charge_0": {"change_in_formation_energy_meV": [117, 0, -120], "mean_distance_from_Si_to_its_3_nearest_N_Å": [1.835, 1.845, 1.854], "mean_distance_from_an_empty_site_of_N_to_its_neighbours_Å": [1.48, 1.491, 1.502]}, "(+2/+1)_above_the_valence_band_eV": [2.515, 2.566, 2.617], "(+1/0)_above_the_valence_band_eV": [2.831, 2.853, 2.875]}, "biaxial_strain_on_(0 0 1)_unless_another_is_named": {"strain_%": [-2.0, -1.0, 0.0, 1.0, 2.0], "stress_GPa": [-20.32, -9.8, 0.0, 9.12, 17.6], "volume_change_per_unit_strain": 1.56, "band_gap_eV": [5.566, 5.687, 5.805, 5.522, 5.257], "rise_of_the_valence_top_beyond_its_mean_slope_meV": [110, 52, 0, 95, 186], "what_spin–orbit_coupling_would_add_to_that_rise_meV": [-1, -1, 0, -8, -7], "charge_+2": {"change_in_formation_energy_meV": [566, 290, 0, -20, -72], "the_same_at_the_conduction_band_meV": [88, 55, 0, -585, -1168], "mean_distance_from_Si_to_its_3_nearest_N_Å": [1.72, 1.726, 1.733, 1.739, 1.746], "mean_distance_from_an_empty_site_of_N_to_its_neighbours_Å": [1.614, 1.63, 1.646, 1.662, 1.679]}, "charge_+1": {"plane": ["(0 0 1)", "(0 0 1)", null, "(1 0 0)", "(1 0 0)"], "change_in_formation_energy_meV": [213, 133, 0, -118, -252], "the_same_at_the_conduction_band_meV": [-26, 16, 0, -401, -800], "mean_distance_from_Si_to_its_3_nearest_N_Å": [1.766, 1.774, 1.786, 1.793, 1.801], "mean_distance_from_an_empty_site_of_N_to_its_neighbours_Å": [1.529, 1.544, 1.563, 1.578, 1.592]}, "charge_0": {"change_in_formation_energy_meV": [220, 117, 0, -129, -270], "mean_distance_from_Si_to_its_3_nearest_N_Å": [1.825, 1.835, 1.845, 1.854, 1.864], "mean_distance_from_an_empty_site_of_N_to_its_neighbours_Å": [1.469, 1.48, 1.491, 1.503, 1.515]}, "(+2/+1)_above_the_valence_band_eV": [2.213, 2.41, 2.566, 2.468, 2.386], "(+1/0)_above_the_valence_band_eV": [2.86, 2.836, 2.853, 2.842, 2.835]}, "uniaxial_stress_along_[1 1 0]_unless_another_is_named": {"strain_%": [-1.0, 0.0, 1.0], "stress_GPa": [-9.84, 0.0, 9.25], "volume_change_per_unit_strain": 0.79, "band_gap_eV": [5.718, 5.805, 5.655], "rise_of_the_valence_top_beyond_its_mean_slope_meV": [53, 0, 47], "what_spin–orbit_coupling_would_add_to_that_rise_meV": [-7, 0, -7], "charge_+2": {"direction": ["[1 1 0]", null, "[1 -1 0]"], "change_in_formation_energy_meV": [150, 0, -61], "the_same_at_the_conduction_band_meV": [-23, 0, -360], "mean_distance_from_Si_to_its_3_nearest_N_Å": [1.731, 1.733, 1.738], "mean_distance_from_an_empty_site_of_N_to_its_neighbours_Å": [1.64, 1.646, 1.656]}, "charge_+1": {"direction": ["[1 -1 0]", null, "[0 1 1]"], "change_in_formation_energy_meV": [30, 0, -137], "the_same_at_the_conduction_band_meV": [-57, 0, -286], "mean_distance_from_Si_to_its_3_nearest_N_Å": [1.783, 1.786, 1.79], "mean_distance_from_an_empty_site_of_N_to_its_neighbours_Å": [1.559, 1.563, 1.57]}, "charge_0": {"direction": ["[1 -1 0]", null, "[1 1 0]"], "change_in_formation_energy_meV": [-46, 0, -169], "mean_distance_from_Si_to_its_3_nearest_N_Å": [1.84, 1.845, 1.851], "mean_distance_from_an_empty_site_of_N_to_its_neighbours_Å": [1.487, 1.491, 1.499]}, "(+2/+1)_above_the_valence_band_eV": [2.446, 2.566, 2.491], "(+1/0)_above_the_valence_band_eV": [2.777, 2.853, 2.82]}}, "run_times": ["r²SCAN relaxation and search for lower states of the perfect supercell, in the DFT code (256 atoms): 100 s on 8 vCPUs (AMD EPYC).", "r²SCAN relaxation, in the DFT code, 8 runs (255 atoms): 54 to 215 s each on 8 vCPUs (AMD EPYC 9755, Intel Xeon).", "HSE06 relaxation and search for lower states of the perfect supercell, in the DFT code (256 atoms): 29 s on one H200.", "HSE06 relaxation and search for lower states, in the DFT code, 3 runs (255 atoms): 30 to 41 s each on one H100.", "HSE06 relaxations and searches for lower states under strain of the perfect supercell, in the DFT code (256 atoms): 44 s on one H100.", "HSE06 relaxations and searches for lower states under strain of the perfect supercell, in the DFT code, 5 runs (256 atoms): 42 to 103 s each on one H200.", "HSE06 relaxations and searches for lower states under strain, in the DFT code, 3 runs (255 atoms): 155 to 192 s each on one H100.", "DD-r²SCAN relaxation and search for lower states of the perfect supercell, in the DFT code (256 atoms): 29 s on one H200.", "DD-r²SCAN relaxation and search for lower states, in the DFT code, 3 runs (255 atoms): 34 to 51 s each on one H100.", "r²SCAN relaxation and search for lower states, in the DFT code, 3 runs (255 atoms): 220 to 349 s each on 8 vCPUs (AMD EPYC 9755)."]}